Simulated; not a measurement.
{"property": "cleavage with guests", "host": "Cu", "host_structure": "fcc", "plane": "(1 1 1)", "guest": "Nb on Cu sites", "coverage": "4.52 per nm², which is 1 in 4 of the plane's own cells", "series": ["The cleavage of fcc Cu on (1 1 1), with guests on Cu sites, 1 in 4 cells", "The cleavage of fcc Cu on (1 1 1), with Nb on Cu sites"], "definition": "The guests lie in an ordered sheet at the cut. The work of separation is the energy to part the crystal at a cut, per unit area, and so is the sum of the two new faces' energies. The rigid one moves the two sides apart with no atom relaxed, and the traction is its slope with the opening. The relaxed work's change for each guest is the guest's energy on the new face less that in the crystal, which is the segregation energy in Rice and Wang's theory of embrittlement. A negative one weakens the crystal. The number of guests is fixed, as in a fast fracture, and every cell is neutral. The relaxed work takes them from their lowest form in the crystal to their lowest on a face, and the rigid one parts the crystal as it has relaxed around them. The rigid values are those of one cut. The cut one layer further along, or one that leaves the guests on the other half, can be weaker. Other defects of the same atoms in the crystal, such as an interstitial guest beside a vacancy, weren't searched, and may be lower. The z axis is the plane's normal, so a slab's upper face is (1 1 1).", "method": "r²SCAN in VASP 6.6.1 (a patched build), on 28 sites that are 14.4 Å thick, in a cell of 5.05 × 5.05 Å at 60°, with about 12.5 Å of vacuum once they're apart. The learned potential PET-MAD ranked the plane's cuts, of which r²SCAN's lowest was taken, and searched the clean faces for a reconstruction in this cell. It then relaxed the guest from the faces' outermost Cu sites, and from each sort of Cu site in the crystal, in 22 relaxations. r²SCAN relaxed the lowest forms, and every value and structure here is DFT's. In the crystal the plane's lattice and the cell's lean were held, and its height relaxed on the coarser mesh, so the traction at no opening isn't quite zero. Moments were tried with the guest in the crystal and on a face. Proposed forms in which a layer peels off, or a whole dense plane of a clean face slides onto other sites, were left out, since in a metastable crystal they begin another phase. The slab's middle, with 4 of its atoms, was held as in the crystal. The rest was relaxed on 36 k-points, and the energy is on 108 k-points, with Methfessel–Paxton smearing of 0.3 eV and, where its faces differ, a dipole correction. A relaxation had that only if the slab has a gap and its two vacuum levels differ by over 1 eV. The closed cell has the same points in the plane, and its cut was opened by lengthening its third vector, with fewer points along that as it opens, which can move the curve's tail by up to 3% of the work. All values are from plane waves to 600 eV and the PAW datasets Cu_GW and Nb_sv_GW. Stresses were corrected for the basis's Pulay stress. The clean cells were run without spin. PBEsol, RPBE and r²SCAN+rVV10 repeated the key energies, and the traction at r²SCAN's peak, as single points on its structures, strained to their own lattices, but for r²SCAN+rVV10, which is on r²SCAN's. The other functionals had the starting moments of r²SCAN's magnetic states, and tried no others. Bader's charges are from critic2. Neighbours are listed out to 3.08 Å, or to 1.22 times the nearest one's distance if that is more, and gaps are those on the k-mesh. There is no spin–orbit coupling, zero-point motion or temperature.", "known_errors": "On the cases calculated so far, the main method missed its check against published measurements, most of them taken from abstracts or at second hand: against solutes' measured enthalpies of segregation to elements' surfaces, the sign was right in 63 of 69. The size was off by 85% (0.33 eV) at the median of 30, and typically 1.7 times the measured one, and the order was right in 87% of the pairs whose measurements differ by over 30%. In a few tests, a finer k-mesh, a thicker slab or single points in a second code, our DFT code, moved a guest's change in the relaxed work by about 0.01 eV, or under 1% of its cell's work. A harder search of 9 random cases moved none by over 0.01 eV. Those forms are included, but a face, or a guest on a site, may have a lower one too. The changes in the rigid work and the traction depend far more on the guest's form, and on how it lies to the cut: with N in AlN, two equally low forms give the first as 0.0 and −1.0 eV. ", "doubts": ["Some of these results are doubtful; see the notes after them."], "change_in_the_relaxed_work_eV_per_guest": {"r2SCAN": -0.15, "PBEsol": -0.05, "RPBE": 0.2, "r2SCAN+rVV10": -0.16}, "agreement_on_that_change": "The methods disagree on the sign. They span 0.36 eV, or 257% of their mean size.", "change_in_the_relaxed_work_percent": {"r2SCAN": -3.4, "PBEsol": -1.2, "RPBE": 6.0, "r2SCAN+rVV10": -3.0}, "change_in_the_rigid_work_eV_per_guest": {"r2SCAN": -0.04, "PBEsol": 0.01, "RPBE": 0.2, "r2SCAN+rVV10": -0.04}, "change_in_the_peak_traction_percent": {"r2SCAN": -1.1, "PBEsol": -0.2, "RPBE": 4.5, "r2SCAN+rVV10": -1.0}, "agreement_on_the_traction's_change": "A method is within 1.5 percentage points of zero, so the sign is unsure. The methods span 5.6 percentage points, or 329% of their mean size.", "relaxed_work_of_separation_J_per_m2": {"with_guests": {"r2SCAN": 3.04, "PBEsol": 3.25, "RPBE": 2.36, "r2SCAN+rVV10": 3.61}, "clean": {"r2SCAN": 3.14, "PBEsol": 3.29, "RPBE": 2.22, "r2SCAN+rVV10": 3.72}}, "peak_traction_GPa": {"with_guests": {"r2SCAN": 22.0, "PBEsol": 23.7, "RPBE": 18.1, "r2SCAN+rVV10": 23.8}, "clean": {"r2SCAN": 22.2, "PBEsol": 23.7, "RPBE": 17.3, "r2SCAN+rVV10": 24.0}}, "cut": {"bonds_broken_in_the_cell": "12 Cu–Cu of 2.53 Å", "outermost_atoms": "4 Cu on both faces", "gap_between_its_atomic_planes_ang": 2.06}, "perfect_crystal_r2SCAN": {"space_group": "Fm-3m (225)", "conventional_cell_to_which_the_indices_refer": {"a_ang": 3.573}, "atoms": [{"element": "Cu", "neighbours_ang": "12 Cu at 2.527", "bader_charge_e": 0.0}]}, "guest_in_the_crystal_r2SCAN": {"distance_from_the_cut's_middle_ang": 1.09, "neighbours_ang": "6 Cu at 2.527, 6 Cu at 2.637", "bader_charge_e": 1.0, "moment_muB": 0.5, "expansion_along_the_normal_ang": 0.22, "starts_on_the_coarser_mesh": [{"start": "one of the search's", "energy_eV": 0.02, "distance_from_the_cut's_middle_ang": 1.09, "neighbours_ang": "6 Cu at 2.527, 6 Cu at 2.637"}, {"start": "a trial of moments", "ended": "as the one given"}], "structure": {"cell_ang": [[5.053, 0.0, 0.0], [2.527, 4.376, 0.0], [-2.527, -1.459, 14.666]], "atoms_ang": ["Cu 1.263 0.729 1.048", "Cu 2.520 1.455 3.176", "Cu 3.790 2.188 5.240", "Cu 5.049 2.915 7.315", "Cu 6.317 3.647 9.349", "Cu 7.564 4.367 11.434", "Cu 2.510 2.927 1.136", "Cu 3.790 3.655 3.176", "Cu 5.049 4.379 5.255", "Cu 6.317 5.111 7.315", "Cu 7.573 5.839 9.394", "Cu 8.844 6.584 11.434", "Cu 10.107 7.294 13.618", "Cu 3.790 0.710 1.136", "Cu 5.060 1.455 3.176", "Cu 6.317 2.183 5.255", "Cu 7.584 2.915 7.315", "Cu 8.844 3.639 9.394", "Cu 10.123 4.367 11.434", "Cu 11.370 5.106 13.618", "Cu 5.070 2.927 1.136", "Cu 6.317 3.647 3.222", "Cu 7.584 4.379 5.255", "Cu 8.844 5.106 7.330", "Cu 10.114 5.839 9.394", "Cu 11.370 6.565 11.522", "Cu 12.634 7.294 13.618", "Nb 8.844 5.106 13.618"]}}, "guest_on_a_face_r2SCAN": {"face": "upper", "height_over_the_host's_outermost_atom_ang": 0.38, "neighbours_ang": "6 Cu at 2.556, 3 Cu at 2.792", "bader_charge_e": 0.91, "moment_muB": 0.79, "work_function_eV": {"upper_face": 3.96, "lower_face": 4.85}, "moment_muB_per_cell": 1.27, "starts_on_the_coarser_mesh": [{"start": "one of the search's", "energy_eV": 0.02, "face": "upper", "height_over_the_host's_outermost_atom_ang": 0.39, "neighbours_ang": "6 Cu at 2.556, 3 Cu at 2.790"}, {"start": "a trial of moments", "ended": "as the one given"}], "structure": {"cell_ang": [[5.053, 0.0, 0.0], [2.527, 4.376, 0.0], [0.0, 0.0, 24.9]], "atoms_ang": ["Cu 1.264 0.728 6.295", "Cu 2.527 1.458 8.339", "Cu 3.790 2.187 10.386", "Cu 5.054 2.917 12.439", "Cu 6.317 3.646 14.517", "Cu 7.600 4.387 16.573", "Cu 2.527 2.916 6.296", "Cu 3.790 3.646 8.339", "Cu 5.055 4.375 10.385", "Cu 6.317 5.105 12.439", "Cu 7.580 5.835 14.494", "Cu 8.844 6.541 16.573", "Cu 10.105 7.294 18.584", "Cu 3.790 0.729 6.296", "Cu 5.054 1.458 8.339", "Cu 6.317 2.189 10.385", "Cu 7.580 2.917 12.439", "Cu 8.844 3.645 14.494", "Cu 10.088 4.387 16.573", "Cu 11.370 5.103 18.584", "Cu 5.053 2.916 6.296", "Cu 6.317 3.646 8.335", "Cu 7.579 4.375 10.385", "Cu 8.844 5.105 12.439", "Cu 10.108 5.835 14.494", "Cu 11.370 6.564 16.534", "Cu 12.636 7.294 18.584", "Nb 8.844 5.105 18.967"]}}, "clean_slab_r2SCAN": {"work_function_eV": 4.85, "largest_move_from_the_crystal's_sites_ang": 0.03}, "rigid_opening_with_guests_r2SCAN": {"columns": ["opening_ang", "energy_J_per_m2", "traction_GPa", "largest_moment_muB"], "rows": ["0 | 0.0 | 0.18 | 0.5", "0.25 | 0.268 | 18.1 | 0.56", "0.45 | 0.677 | 22.0 | 0.58", "0.5 | 0.786 | 22.0 | 0.59", "0.65 | 1.111 | 21.2 | 0.59", "0.9 | 1.602 | 18.0 | 0.58", "1.4 | 2.311 | 10.6 | 0.56", "2.2 | 2.855 | 3.78 | 0.52", "apart | 3.121 | – | 0.51"]}, "rigid_opening_clean_r2SCAN": {"columns": ["opening_ang", "energy_J_per_m2", "traction_GPa"], "rows": ["0 | 0.0 | -0.19", "0.25 | 0.274 | 18.7", "0.45 | 0.694 | 22.2", "0.65 | 1.133 | 21.2", "0.9 | 1.622 | 17.8", "1.4 | 2.318 | 10.5", "2.2 | 2.866 | 4.09", "apart | 3.148 | –"]}, "notes_on_the_results": {"doubts": ["From either of two starts, a single point for PBEsol's value kept under half the moments of the state that it repeats, so it may be another magnetic state's."]}, "run_times": ["r²SCAN relaxation of the crystal, in VASP (1 atoms): 227 s on 16 vCPUs (AMD EPYC).", "a search of cuts and their faces on the learned potential PET-MAD (7 atoms): 66 s on 16 vCPUs (Intel Xeon).", "r²SCAN relaxation of a slab, in VASP (7 atoms): 104 s on 16 vCPUs (AMD EPYC).", "r²SCAN relaxation of a slab, from a shake, in VASP (7 atoms): 236 s on 16 vCPUs (AMD EPYC).", "a search of faces in a wider cell on the learned potential PET-MAD (28 atoms): 185 s on 16 vCPUs (AMD EPYC).", "r²SCAN relaxation of a slab, in VASP, 3 runs (28 atoms): 208 to 2,081 s each on 32 vCPUs (AMD EPYC).", "r²SCAN relaxation of a slab, from a shake, in VASP (28 atoms): 1,334 s on 32 vCPUs (AMD EPYC).", "a search of a guest's sites on the learned potential PET-MAD (28 atoms): 115 s on 16 vCPUs (AMD EPYC).", "r²SCAN single point of the closed cell, in VASP, 3 runs (28 atoms): 262 to 2,048 s each on 32 vCPUs (AMD EPYC, Intel Xeon).", "r²SCAN single point of a slab, in VASP, 4 runs (28 atoms): 342 to 1,594 s each on 32 vCPUs (AMD EPYC).", "r²SCAN single point of a partly opened cut, in VASP, 13 runs (28 atoms): 322 to 2,072 s each on 32 vCPUs (AMD EPYC, Intel Xeon).", "PBEsol relaxation of the crystal, in VASP (1 atoms): 38 s on 16 vCPUs (AMD EPYC).", "PBEsol single point of the closed cell, in VASP, 3 runs (28 atoms): 480 to 2,244 s each on 32 vCPUs (AMD EPYC).", "PBEsol single point of a slab, in VASP, 6 runs (28 atoms): 281 to 1,459 s each on 32 vCPUs (AMD EPYC).", "PBEsol single point of a partly opened cut, in VASP, 3 runs (28 atoms): 206 to 722 s each on 32 vCPUs (AMD EPYC, Intel Xeon).", "RPBE relaxation of the crystal, in VASP (1 atoms): 43 s on 16 vCPUs (AMD EPYC).", "RPBE single point of the closed cell, in VASP, 3 runs (28 atoms): 441 to 2,482 s each on 32 vCPUs (AMD EPYC).", "RPBE single point of a slab, in VASP, 4 runs (28 atoms): 289 to 1,118 s each on 32 vCPUs (AMD EPYC).", "RPBE single point of a partly opened cut, in VASP, 2 runs (28 atoms): 268 to 1,140 s each on 32 vCPUs (AMD EPYC, Intel Xeon).", "r²SCAN+rVV10 single point of the closed cell, in VASP, 2 runs (28 atoms): 982 to 2,271 s each on 32 vCPUs (AMD EPYC).", "r²SCAN+rVV10 single point of a slab, in VASP, 4 runs (28 atoms): 476 to 1,909 s each on 32 vCPUs (AMD EPYC, Intel Xeon).", "r²SCAN+rVV10 single point of a partly opened cut, in VASP, 2 runs (28 atoms): 475 to 1,407 s each on 32 vCPUs (AMD EPYC).", "r²SCAN relaxation of the crystal with its guest, in VASP, 2 runs (28 atoms): 508 to 705 s each on 32 vCPUs (Intel Xeon)."]}